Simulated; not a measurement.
{"formula": "BaMo6Te8", "space_group": "R-3", "property": "plasma frequency and Fermi velocity", "method": {"name": "r²SCAN+rVV10", "program": "The DFT code and BoltzTraP2 26.3.1", "known_error": "In our tests on 28 metals, its plasma frequencies missed the measured ones by 13% in the median and were mostly too high, most of all in the magnets Fe and FeSn, at 1.7 and 2.6 times the measured."}, "notes": ["BoltzTraP2 interpolated the bands from 1958 irreducible k-points. The sums over the Fermi surface are at 300 K, without spin–orbit coupling. The plasma frequency is Drude's, unscreened. All electrons are taken to have one mean free path λ, which isn't calculated. Correlations that make electrons heavier are left out."], "structure": {"cell": {"a": 10.194, "c": 13.124}, "sites": [["Ba", "3a", 0, 0, 0], ["Mo", "18f", 0.0069, 0.1556, 0.4155], ["Te", "6c", 0, 0, 0.2484], ["Te", "18f", 0.006, 0.3585, 0.2494]], "relaxed_in": "r²SCAN+rVV10", "starting_structure": "a guess, made by putting other elements into another crystal's structure, and relaxing or resizing it with learned potentials"}, "values": {"plasma_frequency_eV": 1.13, "rms_fermi_velocity_1e5_m_per_s": 1.75, "resistivity_times_mean_free_path_1e-16_ohm_m2": 77.3, "lowest_plasma_frequency_eV": 0.87, "highest_plasma_frequency_eV": 1.24, "resistivity_times_mean_free_path_along_best_axis_1e-16_ohm_m2": 66.6, "resistivity_times_mean_free_path_along_worst_axis_1e-16_ohm_m2": 114}, "ground_state": {"method": "r²SCAN+rVV10", "program": "dft", "energy_above_hull_meV_per_atom": 31, "magnetic_order": "none"}, "notes_on_the_results": {"notes": ["The plasma frequency is 1.24 eV in the ab plane and 0.87 along c, with a root mean square of 1.13. On their own k-mesh, these sums have 0.42 states per eV and atom at the Fermi level.", "The resistivity times λ is 66.6 × 10⁻¹⁶ Ω m² in the ab plane and 114 along c, with a harmonic mean of 77.3.", "The remaining notes are on the crystal's structure and ground state.", "The ground state's Fermi level lies about 0.3 eV below a gap of about 0.7 eV, with 2 holes between them for every 15 atoms.", "Spin–orbit coupling takes the ground state's density of states at the Fermi level from 0.42 to 0.31 per eV per atom."]}, "run_times": {"this_property": ["r²SCAN+rVV10 single point with band energies, 10 runs (15 atoms, 112 k-points): from 12 s (bands at 112 k-points) to 1.9 min (bands at 979 k-points) on 16 vCPUs, summing to 9.9 min.", "BoltzTraP2, band interpolation and Boltzmann transport, 5 runs (15 atoms, 3 bands): from 2 s (37 irreducible k-points) to 18 s (1,958 irreducible k-points) on 4 vCPUs (AMD EPYC), summing to 28 s.", "Together these used 2.7 vCPU-hours."]}}